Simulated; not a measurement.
{"series": "Bi clusters on β-Si₃N₄(10-10) with 4.5 NH₂ and 4.5 NH per nm²", "what_changes": "the number of atoms", "about": "These values are gathered from the members' own records, and the series may have further members that aren't given here. A pair of members is compared in the methods that have both. The methods disagree on it if two put it in opposite orders, each by more than any stated margin, and it's otherwise too close to tell if one is within that margin. Signs are counted likewise. A percentage is null where the mean size is within the margin. Agreement between methods doesn't show that they're right.", "quantities": [{"quantity": "binding of the last atom, against a lone adatom, in eV", "methods_and_checks": ["Slab DFT in our DFT code, on the lowest flat and heaped clusters that a search with learned potentials and DFT found. Each semilocal method relaxed those, and any hybrid's or VASP's values are single points. A positive binding is a gain. One that breaks or much stretches a bond of the slab counts as reacted, and is used only where no other was found, or where most clusters react. A cluster is heaped if an atom sits on top of others, or stands over 1.2 Å above one and clearly further from the slab, so an upright one counts. Any other is called flat, and can be tilted, puckered or even three-dimensional. Either may be a saddle. This method missed our own marks against measurements. In r²SCAN+rVV10, dimers' binding on metals had a median error of 47% (0.09 eV; always guessing the measured median gives 34%), too strong in 6 of 14, with the right sign in 10 of 11 changes over 0.1 eV. Lone atoms' binding, nearly all on metals, had a median error of 26% (0.53 eV; always guessing the measured median gives 15%), too strong in 21 of 26, with the right sign in 48 of 62 changes over 0.1 eV. Whether the flat cluster of six is the lower gave the observed wetting in 50 of 59 pairs, and wrongly said 'wets' in 9 and 'does not wet' in 0, while guessing that metals alone are wetted gets 50. No nitride, silica or passivated face was among these. The search can miss a form's lowest cluster, and the slab, its mesh or a sheet's cell can be too small. A search of twice the effort from another seed, on 25 random pairs whose surface mostly stays intact, ended over 0.1 eV lower for 8 of 129 structures and as much higher for 1 (by at most 1.2 eV, or 11% of that one's binding against free atoms). It found 6 forms that the first hadn't, and missed 3. With a denser mesh (and a metal one layer thicker) or a wider sheet, the binding per atom of 12 clusters of four against free atoms moved by at most 0.09 eV (2%). Heaped less flat moved by at most 0.11 eV (10% of its mean size), but for one case whose new search missed the lowest heap, by 2.0 eV."], "members": [{"member": "2 atoms", "note": "Its own record lists doubts.", "r²SCAN+rVV10": 2.37, "PBEsol": 3.32, "rev-vdW-DF2": 3.01, "HSE06+D3(BJ)": 2.48}, {"member": "3 atoms", "note": "Its own record lists doubts.", "r²SCAN+rVV10": 2.18, "PBEsol": 2.63, "rev-vdW-DF2": 2.27}, {"member": "4 atoms", "r²SCAN+rVV10": 2.79, "PBEsol": 3.37, "rev-vdW-DF2": 3.06}, {"member": "5 atoms", "r²SCAN+rVV10": 1.11, "PBEsol": 1.53, "rev-vdW-DF2": 1.3}, {"member": "6 atoms", "r²SCAN+rVV10": 2.19, "PBEsol": 2.86, "rev-vdW-DF2": 2.51}], "agreement": {"margin": 0.05, "all methods": {"on_each_member's_sign": {"agree": 5, "disagree": 0}, "on_each_pair's_order": {"agree": 8, "disagree": 0, "too_close_to_tell": 2}}, "PBEsol against r²SCAN+rVV10": {"on_each_member's_sign": {"agree": 5, "disagree": 0}, "on_each_pair's_order": {"agree": 8, "disagree": 0, "too_close_to_tell": 2}, "mean_difference": 0.614, "mean_absolute_difference_as_percent_of_the_mean_size": 28.9, "mean_absolute_difference_in_changes_between_members_as_percent_of_their_mean_size": 36.1}, "rev-vdW-DF2 against r²SCAN+rVV10": {"on_each_member's_sign": {"agree": 5, "disagree": 0}, "on_each_pair's_order": {"agree": 8, "disagree": 0, "too_close_to_tell": 2}, "mean_difference": 0.302, "mean_absolute_difference_as_percent_of_the_mean_size": 14.2, "mean_absolute_difference_in_changes_between_members_as_percent_of_their_mean_size": 34.6}}}, {"quantity": "heaped less flat, for the whole cluster (positive if flat is lower), in eV", "methods_and_checks": ["Slab DFT in our DFT code, on the lowest flat and heaped clusters that a search with learned potentials and DFT found. Each semilocal method relaxed those, and any hybrid's or VASP's values are single points. A positive binding is a gain. One that breaks or much stretches a bond of the slab counts as reacted, and is used only where no other was found, or where most clusters react. A cluster is heaped if an atom sits on top of others, or stands over 1.2 Å above one and clearly further from the slab, so an upright one counts. Any other is called flat, and can be tilted, puckered or even three-dimensional. Either may be a saddle. This method missed our own marks against measurements. In r²SCAN+rVV10, dimers' binding on metals had a median error of 47% (0.09 eV; always guessing the measured median gives 34%), too strong in 6 of 14, with the right sign in 10 of 11 changes over 0.1 eV. Lone atoms' binding, nearly all on metals, had a median error of 26% (0.53 eV; always guessing the measured median gives 15%), too strong in 21 of 26, with the right sign in 48 of 62 changes over 0.1 eV. Whether the flat cluster of six is the lower gave the observed wetting in 50 of 59 pairs, and wrongly said 'wets' in 9 and 'does not wet' in 0, while guessing that metals alone are wetted gets 50. No nitride, silica or passivated face was among these. The search can miss a form's lowest cluster, and the slab, its mesh or a sheet's cell can be too small. A search of twice the effort from another seed, on 25 random pairs whose surface mostly stays intact, ended over 0.1 eV lower for 8 of 129 structures and as much higher for 1 (by at most 1.2 eV, or 11% of that one's binding against free atoms). It found 6 forms that the first hadn't, and missed 3. With a denser mesh (and a metal one layer thicker) or a wider sheet, the binding per atom of 12 clusters of four against free atoms moved by at most 0.09 eV (2%). Heaped less flat moved by at most 0.11 eV (10% of its mean size), but for one case whose new search missed the lowest heap, by 2.0 eV."], "members": [{"member": "3 atoms", "note": "Its own record lists doubts.", "r²SCAN+rVV10": -0.12, "PBEsol": -0.17, "rev-vdW-DF2": -0.11}, {"member": "4 atoms", "r²SCAN+rVV10": -1.21, "PBEsol": -1.24, "rev-vdW-DF2": -1.11, "HSE06+D3(BJ)": -1.13}, {"member": "5 atoms", "r²SCAN+rVV10": -1.25, "PBEsol": -1.16, "rev-vdW-DF2": -1.1}, {"member": "6 atoms", "r²SCAN+rVV10": -1.8, "PBEsol": -1.98, "rev-vdW-DF2": -1.69, "HSE06+D3(BJ)": -1.73}], "agreement": {"margin": 0.05, "all methods": {"on_each_member's_sign": {"agree": 4, "disagree": 0}, "on_each_pair's_order": {"agree": 5, "disagree": 0, "too_close_to_tell": 1}}, "PBEsol against r²SCAN+rVV10": {"on_each_member's_sign": {"agree": 4, "disagree": 0}, "on_each_pair's_order": {"agree": 5, "disagree": 0, "too_close_to_tell": 1}, "mean_difference": -0.0425, "mean_absolute_difference_as_percent_of_the_mean_size": 8.0, "mean_absolute_difference_in_changes_between_members_as_percent_of_their_mean_size": 16.3}, "rev-vdW-DF2 against r²SCAN+rVV10": {"on_each_member's_sign": {"agree": 4, "disagree": 0}, "on_each_pair's_order": {"agree": 5, "disagree": 0, "too_close_to_tell": 1}, "mean_difference": 0.0925, "mean_absolute_difference_as_percent_of_the_mean_size": 8.4, "mean_absolute_difference_in_changes_between_members_as_percent_of_their_mean_size": 8.5}, "HSE06+D3(BJ) against r²SCAN+rVV10": {"on_each_member's_sign": {"agree": 2, "disagree": 0}, "on_each_pair's_order": {"agree": 1, "disagree": 0}, "mean_difference": 0.075, "mean_absolute_difference_as_percent_of_the_mean_size": 5.0, "mean_absolute_difference_in_changes_between_members_as_percent_of_their_mean_size": 1.7}}}]}